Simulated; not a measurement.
{"series": "Thermal ALD on NbSi₂(10-12) with SiH3CH3", "what_changes": "the metal's precursor", "about": "These values are gathered from the members' own records, and the series may have further members that aren't given here. A pair of members is compared in the methods that have both. The methods disagree on it if two put it in opposite orders, each by more than any stated margin, and it's otherwise too close to tell if one is within that margin. Signs are counted likewise. A percentage is null where the mean size is within the margin. Agreement between methods doesn't show that they're right.", "quantities": [{"quantity": "the lowest temperature at which the precursor by itself goes on depositing its metal, or a carbide, nitride, oxide or phosphide of it, in K", "methods_and_checks": ["Our own mean-field simulations of thermal ALD on one face of the film, every 25 °C from 50 to 650 °C, with rate constants from plane-wave DFT: rev-vdW-DF2's structures and vibrations, and each functional's single points. Doses are 10 Pa of the precursor for 2 s and 100 Pa of each co-reactant for 10 s. optB88-vdW is close kin to rev-vdW-DF2, and RPBE has no dispersion, which can give a molecule a false barrier to landing. The model has only the film's own surface and buries free carbon only where a quantity says so, so it can miss the decomposition that ends a real window. It assumes that by-products never return, so that an uphill cycle can run, that a dose of Si or B limits itself, and that just one layer of a compound film can react in a cycle, and mixes freely. It also assumes that H and a co-reactant's own species don't crowd the precursor's, though in DFT's layers they do. Many windows rest on that, so a note gives rev-vdW-DF2's value with shared crowding where it differs. Each cycle has its own list of steps, whose choice can change a carbon-bearing precursor's growth hundreds of times, and decide whether there is any. A full layer can jam, since a step's products need their whole size in it, which can give a false lack of growth. Growth can be very sensitive to those sizes: making one residue 7% smaller cut one cycle's a hundredfold, and giving fragments that differ only in H their own sizes, in place of one, moved some onsets by over 200 K, in several functionals alike. Growth counts as the film's where it's near its composition, the precursor doesn't go on depositing with its residues, and no one foreign solid stays favoured, with over one atom a nm² of its foreign elements on the face, through all the doses (in unlimited growth, the precursor's) of the last cycle, or of most of the last ones where they swing. One usually is after some dose, so a real film may be impure. Growth doesn't count as self-limited where a longer dose of the precursor, or of a co-reactant with Al or Zn, was found to raise the deposit steeply, to several layers. All four functionals put every checked deposition from a halide, a carbonyl or RuO4 too far uphill, by about half of its enthalpy's mean size, so a lack of growth, or etching, may be false even where they agree. This model missed our pass mark against published processes (70% of each outcome right, and temperatures within 50 K, better than guessing their median and 75% in order). So did an earlier version, whose cases guided its changes. It ran at its own doses, on flat faces, and is fitted to no case, but wasn't built blind to any. Growth counted, self-limited or not, at any temperature that the paper tried, unless one foreign solid stayed favoured. The figures are rev-vdW-DF2's. Its new cases are too few for a pass. Of 6 processes that grew the metal, it grew it in 3, but all of those are just old cases with one more dose. In 6 that grew an oxide or a nitride, it grew no metal, but nothing else either. For 7 precursors, its temperatures of decomposition were a mean 219 K from the published ones (42% of the absolute temperature; +162 K with its sign), or 120 K (23%; +40 K) if their carbon can become graphite, against 85 K for guessing their median. Many of the published ones are only upper bounds, and one is disputed. On the old cases, which are no test of the changes, it grew the metal in 19 of the 24 that did (RPBE in 4, and rev-vdW-DF2 in 2 if every adsorbate crowds every other), and wrongly in 3 of the 11 that didn't. It was off by 78 K (16%; +58 K) in 18 lowest reported temperatures of growth, against 47 K for guessing, and by 267 K (50%; +255 K) in 8 of decomposition, or 126 K (24%; +37 K) with graphite, against 86 K. Temperatures outside 50 to 650 °C count as those ends, and without graphite 9 of the 15 precursors didn't decompose below 650 °C. Most of the processes that grew the metal burn the ligands of Ru, Rh or Ir, and none confirms the model's growth from a chloride, or of a silicide or an aluminide. The model also missed our pass mark on published processes for Co, Cu, Ni, Pt, W and four nitrides, with no silicide or aluminide among them. They were listed beforehand, but the model was then changed after runs on closely related cycles, and a few weren't calculated. In rev-vdW-DF2 it grew the metal in 13 of 15 that did (7 if every adsorbate crowds every other, and 4 in RPBE), though two of those were only a Cu precursor's own decomposition. The count stayed at 13 until more of nitrogen's steps were added, which made it 14, but that came after these results had been seen, so the gain is no test. It grew the metal in just 2 of 12 more that had been set aside as poorer tests. It grew a conducting nitride in 2 of 10 that did, and only from 450 °C. Of 28 that gave an oxide, another nitride or nothing, it wrongly grew the conductor in 11 (4 with that crowding), and nothing in 14. With O₂ or O₃ as the only co-reactant, all 12 processes of Co, Cu, Ni and W really gave oxides, but it gave the metal in 7. It was off by a mean 122 K (23% of the absolute temperature; +89 K with its sign) in 11 lowest reported temperatures of growth, most of all on the nitrides, against 79 K for guessing their median. In 11 temperatures of decomposition, many only bounds and none on Cu or Ni, it was off by 264 K (51%; +264 K), or 135 K (26%; +84 K) with graphite, against 66 K. Those figures count as 650 °C the 2 that didn't grow below that, and the 7 that didn't decompose (1 with graphite)."], "members": [{"member": "Nb(CH3)3Cl2", "note": "No temperature can be given in RPBE. With shared crowding, 573 K. Any metal from the precursor by itself grows at this compound face's rates, though it would soon cover the face, so such growth may be false. The precursor's carbon has no sink in the model's main runs, so any that stays shuts the face, and limits the growth by assumption. A lack of deposition by the precursor alone, or a window's upper end, is therefore no sign that it's stable. In the other limit, if its carbon can also become graphite with no barrier, which may be too easy, the precursor alone first goes on depositing at 300 °C in rev-vdW-DF2. Only bare C atoms and chains become graphite, so any other fragments can jam the face, and delay that by over 100 K. ", "rev-vdW-DF2": 598.0, "r²SCAN+rVV10": 673.0, "optB88-vdW": 623.0}, {"member": "Nb(CH3O)5", "note": "No temperature can be given in rev-vdW-DF2, r²SCAN+rVV10, optB88-vdW and RPBE. The precursor's carbon has no sink in the model's main runs, so any that stays shuts the face, and limits the growth by assumption. A lack of deposition by the precursor alone, or a window's upper end, is therefore no sign that it's stable. In the other limit, if its carbon can also become graphite with no barrier, which may be too easy, the precursor alone still stops up to 650 °C in rev-vdW-DF2. Other residues, or fragments that don't reach bare C, can still shut the face, so that is no sign of stability either. Near or below the simulated amounts of O*, DFT's layers rebuild the face or react, so their saturation is unsure, and a real face may go on reacting."}, {"member": "Nb(N(CH3)2)5", "note": "No temperature can be given in RPBE. With shared crowding, 723 K. Any metal from the precursor by itself grows at this compound face's rates, though it would soon cover the face, so such growth may be false. The precursor's carbon has no sink in the model's main runs, so any that stays shuts the face, and limits the growth by assumption. A lack of deposition by the precursor alone, or a window's upper end, is therefore no sign that it's stable. In the other limit, if its carbon can also become graphite with no barrier, which may be too easy, the precursor alone first goes on depositing at 475 °C in rev-vdW-DF2. Only bare C atoms and chains become graphite, so any other fragments can jam the face, and delay that by over 100 K. Near or below the simulated amounts of N*, DFT's layers rebuild the face or react, so their saturation is unsure, and a real face may go on reacting.", "rev-vdW-DF2": 748.0, "r²SCAN+rVV10": 698.0, "optB88-vdW": 673.0}, {"member": "NbBr5", "note": "None up to 923 K in rev-vdW-DF2, r²SCAN+rVV10, optB88-vdW and RPBE. NbBr4 leaves as fast as its vapour pressure in the model allows at 50 °C in rev-vdW-DF2; 50 °C in r²SCAN+rVV10; 100 °C in optB88-vdW. That rate is an upper bound, and the pressure can be several powers of ten off, so any etching, onset or end of growth there is unsure. Near or below the simulated amounts of Br*, DFT's layers rebuild the face or react, so their saturation is unsure, and a real face may go on reacting."}, {"member": "NbCl5", "note": "None up to 923 K in rev-vdW-DF2, r²SCAN+rVV10, optB88-vdW and RPBE. NbCl4 leaves as fast as its vapour pressure in the model allows at 50 °C in r²SCAN+rVV10; 100 °C in optB88-vdW. That rate is an upper bound, and the pressure can be several powers of ten off, so any etching, onset or end of growth there is unsure. Near or below the simulated amounts of Cl*, DFT's layers rebuild the face or react, so their saturation is unsure, and a real face may go on reacting."}, {"member": "NbCp(CO)4", "note": "No temperature can be given in rev-vdW-DF2, r²SCAN+rVV10, optB88-vdW and RPBE. The precursor's carbon has no sink in the model's main runs, so any that stays shuts the face, and limits the growth by assumption. A lack of deposition by the precursor alone, or a window's upper end, is therefore no sign that it's stable. In the other limit, if its carbon can also become graphite with no barrier, which may be too easy, the precursor alone first goes on depositing at 650 °C in rev-vdW-DF2. Only bare C atoms and chains become graphite, so any other fragments can jam the face, and delay that by over 100 K. Near or below the simulated amounts of Nb(Cp)*, DFT's layers rebuild the face or react, so their saturation is unsure, and a real face may go on reacting."}, {"member": "NbF5", "note": "None up to 923 K in rev-vdW-DF2, r²SCAN+rVV10, optB88-vdW and RPBE."}, {"member": "NbH3Cp2", "note": "No temperature can be given in rev-vdW-DF2, r²SCAN+rVV10, optB88-vdW and RPBE. The precursor's carbon has no sink in the model's main runs, so any that stays shuts the face, and limits the growth by assumption. A lack of deposition by the precursor alone, or a window's upper end, is therefore no sign that it's stable. In the other limit, if its carbon can also become graphite with no barrier, which may be too easy, the precursor alone first goes on depositing at 625 °C in rev-vdW-DF2. Only bare C atoms and chains become graphite, so any other fragments can jam the face, and delay that by over 100 K. Near or below the simulated amounts of Nb(Cp)*, DFT's layers rebuild the face or react, so their saturation is unsure, and a real face may go on reacting."}, {"member": "NbI5", "note": "None up to 923 K in rev-vdW-DF2, r²SCAN+rVV10, optB88-vdW and RPBE. NbI4 leaves as fast as its vapour pressure in the model allows at 75 °C in rev-vdW-DF2; 75 °C in r²SCAN+rVV10; 125 °C in optB88-vdW. That rate is an upper bound, and the pressure can be several powers of ten off, so any etching, onset or end of growth there is unsure. In rev-vdW-DF2 NbI5's dose is over 10,000 times its vapour pressure at 50 to 75 °C, so it would probably just condense there. The model doesn't let it, so any growth there may be false. Near or below the simulated amounts of I*, DFT's layers rebuild the face or react, so their saturation is unsure, and a real face may go on reacting."}], "agreement": {"margin": 25.0, "all methods": {"on_each_member's_sign": {"agree": 2, "disagree": 0}, "on_each_pair's_order": {"agree": 0, "disagree": 0, "too_close_to_tell": 1}}, "r²SCAN+rVV10 against rev-vdW-DF2": {"on_each_member's_sign": {"agree": 2, "disagree": 0}, "on_each_pair's_order": {"agree": 0, "disagree": 0, "too_close_to_tell": 1}, "mean_difference": 12.5, "mean_absolute_difference_as_percent_of_the_mean_size": 9.3, "mean_absolute_difference_in_changes_between_members_as_percent_of_their_mean_size": 83.3}, "optB88-vdW against rev-vdW-DF2": {"on_each_member's_sign": {"agree": 2, "disagree": 0}, "on_each_pair's_order": {"agree": 1, "disagree": 0}, "mean_difference": -25.0, "mean_absolute_difference_as_percent_of_the_mean_size": 7.4, "mean_absolute_difference_in_changes_between_members_as_percent_of_their_mean_size": 66.7}}}, {"quantity": "the lowest temperature at which one dose of the precursor by itself leaves a C atom a nm² in broken ligands, in K", "methods_and_checks": ["Our own mean-field simulations of thermal ALD on one face of the film, every 25 °C from 50 to 650 °C, with rate constants from plane-wave DFT: rev-vdW-DF2's structures and vibrations, and each functional's single points. Doses are 10 Pa of the precursor for 2 s and 100 Pa of each co-reactant for 10 s. optB88-vdW is close kin to rev-vdW-DF2, and RPBE has no dispersion, which can give a molecule a false barrier to landing. The model has only the film's own surface and buries free carbon only where a quantity says so, so it can miss the decomposition that ends a real window. It assumes that by-products never return, so that an uphill cycle can run, that a dose of Si or B limits itself, and that just one layer of a compound film can react in a cycle, and mixes freely. It also assumes that H and a co-reactant's own species don't crowd the precursor's, though in DFT's layers they do. Many windows rest on that, so a note gives rev-vdW-DF2's value with shared crowding where it differs. Each cycle has its own list of steps, whose choice can change a carbon-bearing precursor's growth hundreds of times, and decide whether there is any. A full layer can jam, since a step's products need their whole size in it, which can give a false lack of growth. Growth can be very sensitive to those sizes: making one residue 7% smaller cut one cycle's a hundredfold, and giving fragments that differ only in H their own sizes, in place of one, moved some onsets by over 200 K, in several functionals alike. Growth counts as the film's where it's near its composition, the precursor doesn't go on depositing with its residues, and no one foreign solid stays favoured, with over one atom a nm² of its foreign elements on the face, through all the doses (in unlimited growth, the precursor's) of the last cycle, or of most of the last ones where they swing. One usually is after some dose, so a real film may be impure. Growth doesn't count as self-limited where a longer dose of the precursor, or of a co-reactant with Al or Zn, was found to raise the deposit steeply, to several layers. All four functionals put every checked deposition from a halide, a carbonyl or RuO4 too far uphill, by about half of its enthalpy's mean size, so a lack of growth, or etching, may be false even where they agree. This model missed our pass mark against published processes (70% of each outcome right, and temperatures within 50 K, better than guessing their median and 75% in order). So did an earlier version, whose cases guided its changes. It ran at its own doses, on flat faces, and is fitted to no case, but wasn't built blind to any. Growth counted, self-limited or not, at any temperature that the paper tried, unless one foreign solid stayed favoured. The figures are rev-vdW-DF2's. Its new cases are too few for a pass. Of 6 processes that grew the metal, it grew it in 3, but all of those are just old cases with one more dose. In 6 that grew an oxide or a nitride, it grew no metal, but nothing else either. For 7 precursors, its temperatures of decomposition were a mean 219 K from the published ones (42% of the absolute temperature; +162 K with its sign), or 120 K (23%; +40 K) if their carbon can become graphite, against 85 K for guessing their median. Many of the published ones are only upper bounds, and one is disputed. On the old cases, which are no test of the changes, it grew the metal in 19 of the 24 that did (RPBE in 4, and rev-vdW-DF2 in 2 if every adsorbate crowds every other), and wrongly in 3 of the 11 that didn't. It was off by 78 K (16%; +58 K) in 18 lowest reported temperatures of growth, against 47 K for guessing, and by 267 K (50%; +255 K) in 8 of decomposition, or 126 K (24%; +37 K) with graphite, against 86 K. Temperatures outside 50 to 650 °C count as those ends, and without graphite 9 of the 15 precursors didn't decompose below 650 °C. Most of the processes that grew the metal burn the ligands of Ru, Rh or Ir, and none confirms the model's growth from a chloride, or of a silicide or an aluminide. The model also missed our pass mark on published processes for Co, Cu, Ni, Pt, W and four nitrides, with no silicide or aluminide among them. They were listed beforehand, but the model was then changed after runs on closely related cycles, and a few weren't calculated. In rev-vdW-DF2 it grew the metal in 13 of 15 that did (7 if every adsorbate crowds every other, and 4 in RPBE), though two of those were only a Cu precursor's own decomposition. The count stayed at 13 until more of nitrogen's steps were added, which made it 14, but that came after these results had been seen, so the gain is no test. It grew the metal in just 2 of 12 more that had been set aside as poorer tests. It grew a conducting nitride in 2 of 10 that did, and only from 450 °C. Of 28 that gave an oxide, another nitride or nothing, it wrongly grew the conductor in 11 (4 with that crowding), and nothing in 14. With O₂ or O₃ as the only co-reactant, all 12 processes of Co, Cu, Ni and W really gave oxides, but it gave the metal in 7. It was off by a mean 122 K (23% of the absolute temperature; +89 K with its sign) in 11 lowest reported temperatures of growth, most of all on the nitrides, against 79 K for guessing their median. In 11 temperatures of decomposition, many only bounds and none on Cu or Ni, it was off by 264 K (51%; +264 K), or 135 K (26%; +84 K) with graphite, against 66 K. Those figures count as 650 °C the 2 that didn't grow below that, and the 7 that didn't decompose (1 with graphite)."], "members": [{"member": "Nb(CH3)3Cl2", "note": "None up to 923 K in RPBE. Perhaps lower in rev-vdW-DF2, r²SCAN+rVV10 and optB88-vdW. With shared crowding, 398 K. Any metal from the precursor by itself grows at this compound face's rates, though it would soon cover the face, so such growth may be false. The precursor's carbon has no sink in the model's main runs, so any that stays shuts the face, and limits the growth by assumption. A lack of deposition by the precursor alone, or a window's upper end, is therefore no sign that it's stable. In the other limit, if its carbon can also become graphite with no barrier, which may be too easy, the precursor alone first goes on depositing at 300 °C in rev-vdW-DF2. Only bare C atoms and chains become graphite, so any other fragments can jam the face, and delay that by over 100 K. ", "rev-vdW-DF2": 323.0, "r²SCAN+rVV10": 323.0, "optB88-vdW": 323.0}, {"member": "Nb(CH3O)5", "note": "None up to 923 K in RPBE. With shared crowding, 473 K. The precursor's carbon has no sink in the model's main runs, so any that stays shuts the face, and limits the growth by assumption. A lack of deposition by the precursor alone, or a window's upper end, is therefore no sign that it's stable. In the other limit, if its carbon can also become graphite with no barrier, which may be too easy, the precursor alone still stops up to 650 °C in rev-vdW-DF2. Other residues, or fragments that don't reach bare C, can still shut the face, so that is no sign of stability either. Near or below the simulated amounts of O*, DFT's layers rebuild the face or react, so their saturation is unsure, and a real face may go on reacting.", "rev-vdW-DF2": 348.0, "r²SCAN+rVV10": 423.0, "optB88-vdW": 348.0}, {"member": "Nb(N(CH3)2)5", "note": "None up to 923 K in RPBE. Perhaps lower in rev-vdW-DF2, r²SCAN+rVV10 and optB88-vdW. Any metal from the precursor by itself grows at this compound face's rates, though it would soon cover the face, so such growth may be false. The precursor's carbon has no sink in the model's main runs, so any that stays shuts the face, and limits the growth by assumption. A lack of deposition by the precursor alone, or a window's upper end, is therefore no sign that it's stable. In the other limit, if its carbon can also become graphite with no barrier, which may be too easy, the precursor alone first goes on depositing at 475 °C in rev-vdW-DF2. Only bare C atoms and chains become graphite, so any other fragments can jam the face, and delay that by over 100 K. Near or below the simulated amounts of N*, DFT's layers rebuild the face or react, so their saturation is unsure, and a real face may go on reacting.", "rev-vdW-DF2": 323.0, "r²SCAN+rVV10": 323.0, "optB88-vdW": 323.0}, {"member": "NbCp(CO)4", "note": "None up to 923 K in RPBE. With shared crowding, 573 K. The precursor's carbon has no sink in the model's main runs, so any that stays shuts the face, and limits the growth by assumption. A lack of deposition by the precursor alone, or a window's upper end, is therefore no sign that it's stable. In the other limit, if its carbon can also become graphite with no barrier, which may be too easy, the precursor alone first goes on depositing at 650 °C in rev-vdW-DF2. Only bare C atoms and chains become graphite, so any other fragments can jam the face, and delay that by over 100 K. Near or below the simulated amounts of Nb(Cp)*, DFT's layers rebuild the face or react, so their saturation is unsure, and a real face may go on reacting.", "rev-vdW-DF2": 498.0, "r²SCAN+rVV10": 548.0, "optB88-vdW": 548.0}, {"member": "NbH3Cp2", "note": "None up to 923 K in RPBE. Perhaps lower in rev-vdW-DF2, r²SCAN+rVV10 and optB88-vdW. With shared crowding, 473 K. The precursor's carbon has no sink in the model's main runs, so any that stays shuts the face, and limits the growth by assumption. A lack of deposition by the precursor alone, or a window's upper end, is therefore no sign that it's stable. In the other limit, if its carbon can also become graphite with no barrier, which may be too easy, the precursor alone first goes on depositing at 625 °C in rev-vdW-DF2. Only bare C atoms and chains become graphite, so any other fragments can jam the face, and delay that by over 100 K. Near or below the simulated amounts of Nb(Cp)*, DFT's layers rebuild the face or react, so their saturation is unsure, and a real face may go on reacting.", "rev-vdW-DF2": 323.0, "r²SCAN+rVV10": 323.0, "optB88-vdW": 323.0}], "agreement": {"margin": 25.0, "all methods": {"on_each_member's_sign": {"agree": 5, "disagree": 0}, "on_each_pair's_order": {"agree": 4, "disagree": 0, "too_close_to_tell": 6}}, "r²SCAN+rVV10 against rev-vdW-DF2": {"on_each_member's_sign": {"agree": 5, "disagree": 0}, "on_each_pair's_order": {"agree": 4, "disagree": 0, "too_close_to_tell": 6}, "mean_difference": 25.0, "mean_absolute_difference_as_percent_of_the_mean_size": 6.9, "mean_absolute_difference_in_changes_between_members_as_percent_of_their_mean_size": 53.3}, "optB88-vdW against rev-vdW-DF2": {"on_each_member's_sign": {"agree": 5, "disagree": 0}, "on_each_pair's_order": {"agree": 4, "disagree": 0, "too_close_to_tell": 6}, "mean_difference": 10.0, "mean_absolute_difference_as_percent_of_the_mean_size": 2.8, "mean_absolute_difference_in_changes_between_members_as_percent_of_their_mean_size": 26.7}}}, {"quantity": "the lowest temperature at which the precursor by itself goes on depositing if its carbon can also become graphite with no barrier, in K", "methods_and_checks": ["Our own mean-field simulations of thermal ALD on one face of the film, every 25 °C from 50 to 650 °C, with rate constants from plane-wave DFT: rev-vdW-DF2's structures and vibrations, and each functional's single points. Doses are 10 Pa of the precursor for 2 s and 100 Pa of each co-reactant for 10 s. optB88-vdW is close kin to rev-vdW-DF2, and RPBE has no dispersion, which can give a molecule a false barrier to landing. The model has only the film's own surface and buries free carbon only where a quantity says so, so it can miss the decomposition that ends a real window. It assumes that by-products never return, so that an uphill cycle can run, that a dose of Si or B limits itself, and that just one layer of a compound film can react in a cycle, and mixes freely. It also assumes that H and a co-reactant's own species don't crowd the precursor's, though in DFT's layers they do. Many windows rest on that, so a note gives rev-vdW-DF2's value with shared crowding where it differs. Each cycle has its own list of steps, whose choice can change a carbon-bearing precursor's growth hundreds of times, and decide whether there is any. A full layer can jam, since a step's products need their whole size in it, which can give a false lack of growth. Growth can be very sensitive to those sizes: making one residue 7% smaller cut one cycle's a hundredfold, and giving fragments that differ only in H their own sizes, in place of one, moved some onsets by over 200 K, in several functionals alike. Growth counts as the film's where it's near its composition, the precursor doesn't go on depositing with its residues, and no one foreign solid stays favoured, with over one atom a nm² of its foreign elements on the face, through all the doses (in unlimited growth, the precursor's) of the last cycle, or of most of the last ones where they swing. One usually is after some dose, so a real film may be impure. Growth doesn't count as self-limited where a longer dose of the precursor, or of a co-reactant with Al or Zn, was found to raise the deposit steeply, to several layers. All four functionals put every checked deposition from a halide, a carbonyl or RuO4 too far uphill, by about half of its enthalpy's mean size, so a lack of growth, or etching, may be false even where they agree. This model missed our pass mark against published processes (70% of each outcome right, and temperatures within 50 K, better than guessing their median and 75% in order). So did an earlier version, whose cases guided its changes. It ran at its own doses, on flat faces, and is fitted to no case, but wasn't built blind to any. Growth counted, self-limited or not, at any temperature that the paper tried, unless one foreign solid stayed favoured. The figures are rev-vdW-DF2's. Its new cases are too few for a pass. Of 6 processes that grew the metal, it grew it in 3, but all of those are just old cases with one more dose. In 6 that grew an oxide or a nitride, it grew no metal, but nothing else either. For 7 precursors, its temperatures of decomposition were a mean 219 K from the published ones (42% of the absolute temperature; +162 K with its sign), or 120 K (23%; +40 K) if their carbon can become graphite, against 85 K for guessing their median. Many of the published ones are only upper bounds, and one is disputed. On the old cases, which are no test of the changes, it grew the metal in 19 of the 24 that did (RPBE in 4, and rev-vdW-DF2 in 2 if every adsorbate crowds every other), and wrongly in 3 of the 11 that didn't. It was off by 78 K (16%; +58 K) in 18 lowest reported temperatures of growth, against 47 K for guessing, and by 267 K (50%; +255 K) in 8 of decomposition, or 126 K (24%; +37 K) with graphite, against 86 K. Temperatures outside 50 to 650 °C count as those ends, and without graphite 9 of the 15 precursors didn't decompose below 650 °C. Most of the processes that grew the metal burn the ligands of Ru, Rh or Ir, and none confirms the model's growth from a chloride, or of a silicide or an aluminide. The model also missed our pass mark on published processes for Co, Cu, Ni, Pt, W and four nitrides, with no silicide or aluminide among them. They were listed beforehand, but the model was then changed after runs on closely related cycles, and a few weren't calculated. In rev-vdW-DF2 it grew the metal in 13 of 15 that did (7 if every adsorbate crowds every other, and 4 in RPBE), though two of those were only a Cu precursor's own decomposition. The count stayed at 13 until more of nitrogen's steps were added, which made it 14, but that came after these results had been seen, so the gain is no test. It grew the metal in just 2 of 12 more that had been set aside as poorer tests. It grew a conducting nitride in 2 of 10 that did, and only from 450 °C. Of 28 that gave an oxide, another nitride or nothing, it wrongly grew the conductor in 11 (4 with that crowding), and nothing in 14. With O₂ or O₃ as the only co-reactant, all 12 processes of Co, Cu, Ni and W really gave oxides, but it gave the metal in 7. It was off by a mean 122 K (23% of the absolute temperature; +89 K with its sign) in 11 lowest reported temperatures of growth, most of all on the nitrides, against 79 K for guessing their median. In 11 temperatures of decomposition, many only bounds and none on Cu or Ni, it was off by 264 K (51%; +264 K), or 135 K (26%; +84 K) with graphite, against 66 K. Those figures count as 650 °C the 2 that didn't grow below that, and the 7 that didn't decompose (1 with graphite)."], "members": [{"member": "Nb(CH3)3Cl2", "note": "No temperature can be given in RPBE. Any metal from the precursor by itself grows at this compound face's rates, though it would soon cover the face, so such growth may be false. The precursor's carbon has no sink in the model's main runs, so any that stays shuts the face, and limits the growth by assumption. A lack of deposition by the precursor alone, or a window's upper end, is therefore no sign that it's stable. In the other limit, if its carbon can also become graphite with no barrier, which may be too easy, the precursor alone first goes on depositing at 300 °C in rev-vdW-DF2. Only bare C atoms and chains become graphite, so any other fragments can jam the face, and delay that by over 100 K. ", "rev-vdW-DF2": 573.0, "r²SCAN+rVV10": 648.0, "optB88-vdW": 598.0}, {"member": "Nb(CH3O)5", "note": "No temperature can be given in rev-vdW-DF2, r²SCAN+rVV10, optB88-vdW and RPBE. The precursor's carbon has no sink in the model's main runs, so any that stays shuts the face, and limits the growth by assumption. A lack of deposition by the precursor alone, or a window's upper end, is therefore no sign that it's stable. In the other limit, if its carbon can also become graphite with no barrier, which may be too easy, the precursor alone still stops up to 650 °C in rev-vdW-DF2. Other residues, or fragments that don't reach bare C, can still shut the face, so that is no sign of stability either. Near or below the simulated amounts of O*, DFT's layers rebuild the face or react, so their saturation is unsure, and a real face may go on reacting."}, {"member": "Nb(N(CH3)2)5", "note": "No temperature can be given in RPBE. Any metal from the precursor by itself grows at this compound face's rates, though it would soon cover the face, so such growth may be false. The precursor's carbon has no sink in the model's main runs, so any that stays shuts the face, and limits the growth by assumption. A lack of deposition by the precursor alone, or a window's upper end, is therefore no sign that it's stable. In the other limit, if its carbon can also become graphite with no barrier, which may be too easy, the precursor alone first goes on depositing at 475 °C in rev-vdW-DF2. Only bare C atoms and chains become graphite, so any other fragments can jam the face, and delay that by over 100 K. Near or below the simulated amounts of N*, DFT's layers rebuild the face or react, so their saturation is unsure, and a real face may go on reacting.", "rev-vdW-DF2": 748.0, "r²SCAN+rVV10": 673.0, "optB88-vdW": 673.0}, {"member": "NbCp(CO)4", "note": "No temperature can be given in r²SCAN+rVV10 and RPBE. The precursor's carbon has no sink in the model's main runs, so any that stays shuts the face, and limits the growth by assumption. A lack of deposition by the precursor alone, or a window's upper end, is therefore no sign that it's stable. In the other limit, if its carbon can also become graphite with no barrier, which may be too easy, the precursor alone first goes on depositing at 650 °C in rev-vdW-DF2. Only bare C atoms and chains become graphite, so any other fragments can jam the face, and delay that by over 100 K. Near or below the simulated amounts of Nb(Cp)*, DFT's layers rebuild the face or react, so their saturation is unsure, and a real face may go on reacting.", "rev-vdW-DF2": 923.0, "optB88-vdW": 898.0}, {"member": "NbH3Cp2", "note": "No temperature can be given in r²SCAN+rVV10 and RPBE. The precursor's carbon has no sink in the model's main runs, so any that stays shuts the face, and limits the growth by assumption. A lack of deposition by the precursor alone, or a window's upper end, is therefore no sign that it's stable. In the other limit, if its carbon can also become graphite with no barrier, which may be too easy, the precursor alone first goes on depositing at 625 °C in rev-vdW-DF2. Only bare C atoms and chains become graphite, so any other fragments can jam the face, and delay that by over 100 K. Near or below the simulated amounts of Nb(Cp)*, DFT's layers rebuild the face or react, so their saturation is unsure, and a real face may go on reacting.", "rev-vdW-DF2": 898.0, "optB88-vdW": 898.0}], "agreement": {"margin": 25.0, "all methods": {"on_each_member's_sign": {"agree": 4, "disagree": 0}, "on_each_pair's_order": {"agree": 4, "disagree": 0, "too_close_to_tell": 2}}, "optB88-vdW against rev-vdW-DF2": {"on_each_member's_sign": {"agree": 4, "disagree": 0}, "on_each_pair's_order": {"agree": 5, "disagree": 0, "too_close_to_tell": 1}, "mean_difference": -18.8, "mean_absolute_difference_as_percent_of_the_mean_size": 4.0, "mean_absolute_difference_in_changes_between_members_as_percent_of_their_mean_size": 27.1}, "r²SCAN+rVV10 against rev-vdW-DF2": {"on_each_member's_sign": {"agree": 2, "disagree": 0}, "on_each_pair's_order": {"agree": 0, "disagree": 0, "too_close_to_tell": 1}, "mean_difference": 0.0, "mean_absolute_difference_as_percent_of_the_mean_size": 11.4, "mean_absolute_difference_in_changes_between_members_as_percent_of_their_mean_size": 85.7}}}, {"quantity": "the width of the film's window of self-limited growth up to 400 °C, in K (25 for each temperature in it)", "methods_and_checks": ["Our own mean-field simulations of thermal ALD on one face of the film, every 25 °C from 50 to 650 °C, with rate constants from plane-wave DFT: rev-vdW-DF2's structures and vibrations, and each functional's single points. Doses are 10 Pa of the precursor for 2 s and 100 Pa of each co-reactant for 10 s. optB88-vdW is close kin to rev-vdW-DF2, and RPBE has no dispersion, which can give a molecule a false barrier to landing. The model has only the film's own surface and buries free carbon only where a quantity says so, so it can miss the decomposition that ends a real window. It assumes that by-products never return, so that an uphill cycle can run, that a dose of Si or B limits itself, and that just one layer of a compound film can react in a cycle, and mixes freely. It also assumes that H and a co-reactant's own species don't crowd the precursor's, though in DFT's layers they do. Many windows rest on that, so a note gives rev-vdW-DF2's value with shared crowding where it differs. Each cycle has its own list of steps, whose choice can change a carbon-bearing precursor's growth hundreds of times, and decide whether there is any. A full layer can jam, since a step's products need their whole size in it, which can give a false lack of growth. Growth can be very sensitive to those sizes: making one residue 7% smaller cut one cycle's a hundredfold, and giving fragments that differ only in H their own sizes, in place of one, moved some onsets by over 200 K, in several functionals alike. Growth counts as the film's where it's near its composition, the precursor doesn't go on depositing with its residues, and no one foreign solid stays favoured, with over one atom a nm² of its foreign elements on the face, through all the doses (in unlimited growth, the precursor's) of the last cycle, or of most of the last ones where they swing. One usually is after some dose, so a real film may be impure. Growth doesn't count as self-limited where a longer dose of the precursor, or of a co-reactant with Al or Zn, was found to raise the deposit steeply, to several layers. All four functionals put every checked deposition from a halide, a carbonyl or RuO4 too far uphill, by about half of its enthalpy's mean size, so a lack of growth, or etching, may be false even where they agree. This model missed our pass mark against published processes (70% of each outcome right, and temperatures within 50 K, better than guessing their median and 75% in order). So did an earlier version, whose cases guided its changes. It ran at its own doses, on flat faces, and is fitted to no case, but wasn't built blind to any. Growth counted, self-limited or not, at any temperature that the paper tried, unless one foreign solid stayed favoured. The figures are rev-vdW-DF2's. Its new cases are too few for a pass. Of 6 processes that grew the metal, it grew it in 3, but all of those are just old cases with one more dose. In 6 that grew an oxide or a nitride, it grew no metal, but nothing else either. For 7 precursors, its temperatures of decomposition were a mean 219 K from the published ones (42% of the absolute temperature; +162 K with its sign), or 120 K (23%; +40 K) if their carbon can become graphite, against 85 K for guessing their median. Many of the published ones are only upper bounds, and one is disputed. On the old cases, which are no test of the changes, it grew the metal in 19 of the 24 that did (RPBE in 4, and rev-vdW-DF2 in 2 if every adsorbate crowds every other), and wrongly in 3 of the 11 that didn't. It was off by 78 K (16%; +58 K) in 18 lowest reported temperatures of growth, against 47 K for guessing, and by 267 K (50%; +255 K) in 8 of decomposition, or 126 K (24%; +37 K) with graphite, against 86 K. Temperatures outside 50 to 650 °C count as those ends, and without graphite 9 of the 15 precursors didn't decompose below 650 °C. Most of the processes that grew the metal burn the ligands of Ru, Rh or Ir, and none confirms the model's growth from a chloride, or of a silicide or an aluminide. The model also missed our pass mark on published processes for Co, Cu, Ni, Pt, W and four nitrides, with no silicide or aluminide among them. They were listed beforehand, but the model was then changed after runs on closely related cycles, and a few weren't calculated. In rev-vdW-DF2 it grew the metal in 13 of 15 that did (7 if every adsorbate crowds every other, and 4 in RPBE), though two of those were only a Cu precursor's own decomposition. The count stayed at 13 until more of nitrogen's steps were added, which made it 14, but that came after these results had been seen, so the gain is no test. It grew the metal in just 2 of 12 more that had been set aside as poorer tests. It grew a conducting nitride in 2 of 10 that did, and only from 450 °C. Of 28 that gave an oxide, another nitride or nothing, it wrongly grew the conductor in 11 (4 with that crowding), and nothing in 14. With O₂ or O₃ as the only co-reactant, all 12 processes of Co, Cu, Ni and W really gave oxides, but it gave the metal in 7. It was off by a mean 122 K (23% of the absolute temperature; +89 K with its sign) in 11 lowest reported temperatures of growth, most of all on the nitrides, against 79 K for guessing their median. In 11 temperatures of decomposition, many only bounds and none on Cu or Ni, it was off by 264 K (51%; +264 K), or 135 K (26%; +84 K) with graphite, against 66 K. Those figures count as 650 °C the 2 that didn't grow below that, and the 7 that didn't decompose (1 with graphite)."], "members": [{"member": "Nb(CH3)3Cl2", "note": "Any metal from the precursor by itself grows at this compound face's rates, though it would soon cover the face, so such growth may be false. The precursor's carbon has no sink in the model's main runs, so any that stays shuts the face, and limits the growth by assumption. A lack of deposition by the precursor alone, or a window's upper end, is therefore no sign that it's stable. In the other limit, if its carbon can also become graphite with no barrier, which may be too easy, the precursor alone first goes on depositing at 300 °C in rev-vdW-DF2. Only bare C atoms and chains become graphite, so any other fragments can jam the face, and delay that by over 100 K. At 275 °C in rev-vdW-DF2 the cycles don't settle, but swing, and their mean is given. Such swings need the model's uniform layer, and may not be real. Near or below the simulated amounts of Si*, DFT's layers rebuild the face or react, so their saturation is unsure, and a real face may go on reacting.", "rev-vdW-DF2": 0.0, "r²SCAN+rVV10": 0.0, "optB88-vdW": 0.0, "RPBE": 0.0}, {"member": "Nb(CH3O)5", "note": "The precursor's carbon has no sink in the model's main runs, so any that stays shuts the face, and limits the growth by assumption. A lack of deposition by the precursor alone, or a window's upper end, is therefore no sign that it's stable. In the other limit, if its carbon can also become graphite with no barrier, which may be too easy, the precursor alone still stops up to 650 °C in rev-vdW-DF2. Other residues, or fragments that don't reach bare C, can still shut the face, so that is no sign of stability either. Near or below the simulated amounts of O* and Si*, DFT's layers rebuild the face or react, so their saturation is unsure, and a real face may go on reacting.", "rev-vdW-DF2": 0.0, "r²SCAN+rVV10": 0.0, "optB88-vdW": 0.0, "RPBE": 0.0}, {"member": "Nb(N(CH3)2)5", "note": "Any metal from the precursor by itself grows at this compound face's rates, though it would soon cover the face, so such growth may be false. The precursor's carbon has no sink in the model's main runs, so any that stays shuts the face, and limits the growth by assumption. A lack of deposition by the precursor alone, or a window's upper end, is therefore no sign that it's stable. In the other limit, if its carbon can also become graphite with no barrier, which may be too easy, the precursor alone first goes on depositing at 475 °C in rev-vdW-DF2. Only bare C atoms and chains become graphite, so any other fragments can jam the face, and delay that by over 100 K. Near or below the simulated amounts of N* and Si*, DFT's layers rebuild the face or react, so their saturation is unsure, and a real face may go on reacting.", "rev-vdW-DF2": 0.0, "r²SCAN+rVV10": 0.0, "optB88-vdW": 0.0, "RPBE": 0.0}, {"member": "NbBr5", "note": "NbBr4 leaves as fast as its vapour pressure in the model allows at 50 to 75 °C in rev-vdW-DF2; 50 to 75 °C in r²SCAN+rVV10; 100 to 150 °C in optB88-vdW. That rate is an upper bound, and the pressure can be several powers of ten off, so any etching, onset or end of growth there is unsure. In rev-vdW-DF2 at 200 to 400 °C a dose converts or removes nearly all of the main solid in the one layer within reach, so with a deeper reach it might go on. Near or below the simulated amounts of Br* and Si*, DFT's layers rebuild the face or react, so their saturation is unsure, and a real face may go on reacting.", "rev-vdW-DF2": 0.0, "r²SCAN+rVV10": 0.0, "optB88-vdW": 0.0, "RPBE": 0.0}, {"member": "NbCl5", "note": "NbCl4 leaves as fast as its vapour pressure in the model allows at 75 °C in rev-vdW-DF2; 50 to 75 °C in r²SCAN+rVV10; 100 to 150 °C in optB88-vdW. That rate is an upper bound, and the pressure can be several powers of ten off, so any etching, onset or end of growth there is unsure. In rev-vdW-DF2 at 225 to 400 °C a dose converts or removes nearly all of the main solid in the one layer within reach, so with a deeper reach it might go on. Near or below the simulated amounts of Cl* and Si*, DFT's layers rebuild the face or react, so their saturation is unsure, and a real face may go on reacting.", "rev-vdW-DF2": 0.0, "r²SCAN+rVV10": 0.0, "optB88-vdW": 0.0, "RPBE": 0.0}, {"member": "NbCp(CO)4", "note": "The precursor's carbon has no sink in the model's main runs, so any that stays shuts the face, and limits the growth by assumption. A lack of deposition by the precursor alone, or a window's upper end, is therefore no sign that it's stable. In the other limit, if its carbon can also become graphite with no barrier, which may be too easy, the precursor alone first goes on depositing at 650 °C in rev-vdW-DF2. Only bare C atoms and chains become graphite, so any other fragments can jam the face, and delay that by over 100 K. Near or below the simulated amounts of Nb(Cp)* and Si*, DFT's layers rebuild the face or react, so their saturation is unsure, and a real face may go on reacting.", "rev-vdW-DF2": 0.0, "r²SCAN+rVV10": 0.0, "optB88-vdW": 0.0, "RPBE": 0.0}, {"member": "NbF5", "note": "In rev-vdW-DF2 at 400 °C a dose converts or removes nearly all of the main solid in the one layer within reach, so with a deeper reach it might go on. Near or below the simulated amounts of H* and Si*, DFT's layers rebuild the face or react, so their saturation is unsure, and a real face may go on reacting.", "rev-vdW-DF2": 0.0, "r²SCAN+rVV10": 0.0, "optB88-vdW": 0.0, "RPBE": 0.0}, {"member": "NbH3Cp2", "note": "The precursor's carbon has no sink in the model's main runs, so any that stays shuts the face, and limits the growth by assumption. A lack of deposition by the precursor alone, or a window's upper end, is therefore no sign that it's stable. In the other limit, if its carbon can also become graphite with no barrier, which may be too easy, the precursor alone first goes on depositing at 625 °C in rev-vdW-DF2. Only bare C atoms and chains become graphite, so any other fragments can jam the face, and delay that by over 100 K. Near or below the simulated amounts of Nb(Cp)* and Si*, DFT's layers rebuild the face or react, so their saturation is unsure, and a real face may go on reacting.", "rev-vdW-DF2": 0.0, "r²SCAN+rVV10": 0.0, "optB88-vdW": 0.0, "RPBE": 0.0}, {"member": "NbI5", "note": "NbI4 leaves as fast as its vapour pressure in the model allows at 75 to 150 °C in rev-vdW-DF2; 75 to 125 °C in r²SCAN+rVV10; 125 to 200 °C in optB88-vdW. That rate is an upper bound, and the pressure can be several powers of ten off, so any etching, onset or end of growth there is unsure. In rev-vdW-DF2 NbI5's dose is over 10,000 times its vapour pressure at 50 to 75 °C, so it would probably just condense there. The model doesn't let it, so any growth there may be false. At 150 °C in optB88-vdW the cycles don't settle, but swing, and their mean is given. Such swings need the model's uniform layer, and may not be real. In rev-vdW-DF2 at 150 to 400 °C a dose converts or removes nearly all of the main solid in the one layer within reach, so with a deeper reach it might go on. Near or below the simulated amounts of I* and Si*, DFT's layers rebuild the face or react, so their saturation is unsure, and a real face may go on reacting.", "rev-vdW-DF2": 0.0, "r²SCAN+rVV10": 0.0, "optB88-vdW": 0.0, "RPBE": 0.0}], "agreement": {"margin": 25.0, "all methods but RPBE": {"on_each_member's_sign": {"agree": 0, "disagree": 0, "too_close_to_tell": 9}, "on_each_pair's_order": {"agree": 0, "disagree": 0, "too_close_to_tell": 36}}, "all methods": {"on_each_member's_sign": {"agree": 0, "disagree": 0, "too_close_to_tell": 9}, "on_each_pair's_order": {"agree": 0, "disagree": 0, "too_close_to_tell": 36}}, "r²SCAN+rVV10 against rev-vdW-DF2": {"on_each_member's_sign": {"agree": 0, "disagree": 0, "too_close_to_tell": 9}, "on_each_pair's_order": {"agree": 0, "disagree": 0, "too_close_to_tell": 36}, "mean_difference": 0.0, "mean_absolute_difference_as_percent_of_the_mean_size": null, "mean_absolute_difference_in_changes_between_members_as_percent_of_their_mean_size": null}, "optB88-vdW against rev-vdW-DF2": {"on_each_member's_sign": {"agree": 0, "disagree": 0, "too_close_to_tell": 9}, "on_each_pair's_order": {"agree": 0, "disagree": 0, "too_close_to_tell": 36}, "mean_difference": 0.0, "mean_absolute_difference_as_percent_of_the_mean_size": null, "mean_absolute_difference_in_changes_between_members_as_percent_of_their_mean_size": null}, "RPBE against rev-vdW-DF2": {"on_each_member's_sign": {"agree": 0, "disagree": 0, "too_close_to_tell": 9}, "on_each_pair's_order": {"agree": 0, "disagree": 0, "too_close_to_tell": 36}, "mean_difference": 0.0, "mean_absolute_difference_as_percent_of_the_mean_size": null, "mean_absolute_difference_in_changes_between_members_as_percent_of_their_mean_size": null}}}]}